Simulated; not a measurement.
{"material": "Cmcm Pd₃Te₂(010) on C2/c Y₂MoO₆(100)", "family": "metals on semiconductors and insulators", "design": {"substrate": "Y2MoO6", "film": "Pd3Te2", "fit": 1}, "method": "One abrupt interface between two stoichiometric slabs in vacuum, at 0 K, with the film strained to the substrate. Indices are on the axes of each space group's standard setting. Each crystal was relaxed beforehand in r²SCAN+rVV10 in VASP. The learned potential PET-MAD ranked its faces and endings, and with D3 chose the arrangement, and but for magnetic metals and some other magnets set the film's thinning and inner displacements and each slab's far face, which DFT holds as they are. r²SCAN+rVV10 in our DFT code (PAW, 480 eV, dipole correction) relaxed up to 6 Å on each side of the interface, and the same atoms of each slab alone, for up to three pairs of endings. The values are those of the pair with the highest work of separation less the cost of its two cuts, which is the potential's less what the bare slabs gain in DFT. Band edges are those of the unstrained bulk crystals in HSE06, plus any spin–orbit shift from r²SCAN in VASP, lined up by the atoms' potentials in each slab's middle, and followed to the interface along any field there.", "check_against_measurements": {"summary": "The barriers were compared with published measurements on 249 pairs, whatever face was measured and with a pair's two barriers related by its measured gap, and were 0.45 eV off for electrons and 0.53 for holes (root mean square), with the largest misses on wide gaps. Their differences between two substrates under one metal beat predicting none, though for electrons only narrowly without the gaps of over 5 eV, but those between two metals on one substrate didn't: they were 0.44 eV off against 0.38, though 70% of those measured at 0.2 eV or more had the right sign. The works were compared with those of 62 pairs, mostly from liquid drops on ceramics or glass and then raised by 28% (the median by which the solid metals' calculated surface energies exceed their liquids' measured surface tensions), and were 0.76 J/m² too high on average, most of all on nitrides, SiC and diamond, and their differences were worse than predicting none (1.04 against 0.54 J/m²). The dipole is unchecked. Where two metals' barriers were calculated to differ by 0.65 eV or more, the measured difference was typically a third of that, so a ranking of metals is the calculation's, and may not hold in real contacts. The 25 electron barriers that were calculated at 0.6 eV or less, with 1.5 eV or more for holes, were 0.5 eV too low on average. About a fifth of the library was added after this comparison: most of its magnets, ordered alloys and semimetals, every crystal of over 24 atoms, and those with Pr, Nd or a noble gas. Eleven electron barriers with those metals, seven of them Cr's, were then 0.77 eV off, or 0.43 without Cr on BN, which was 2.2 eV too low. Three more were stopped unfinished.", "properties": {"electron barrier": {"bar": "missed, with an error in a change of substrate of 0.63 eV, against a bar of 0.40 and 1.31 for predicting no change", "least_change_taken_as_resolved": "0.65 eV"}, "hole barrier": {"bar": "missed, with an error in a change of substrate of 0.80 eV, against a bar of 0.40 and 1.71 for predicting no change", "least_change_taken_as_resolved": "0.8 eV"}}, "failed": {"a barrier's change between two metals on one substrate": "an error of 0.44 eV, against a bar of 0.40 and 0.38 for predicting no change", "work of separation": "an error in a change of 1.04 J/m², against a bar of 0.45 and 0.54 for predicting no change"}}, "known_limit": "Against measurements of liquid metals on crystals with a gap, this method's works of separation did worse than predicting no change. They are those of ideal, clean faces, and can be many times the measured ones, above all on diamond, SiC and nitrides.", "warnings": ["Only those faces of Y₂MoO₆ that have small cells were tried, so it may have one of lower energy.", "Nothing tests how far the two crystals would react in time, or whether this interface could be grown. Other faces, endings or oxygen contents can give very different values."], "substrate": {"formula": "Y2MoO6", "space_group": "C2/c", "lattice_lengths_A": [16.307, 10.98, 5.335], "face": "(100)", "cells_in_the_ending": 1, "outer_planes_before_relaxing": "O₄, Y₂Mo₂ at 1.1 Å, O₄ at 2.1 Å, O₄ at 2.5 Å", "on_the_relaxed_bare_face": "each element's outermost atom lies at a depth of 0.0 Å for O, 1.1 Å for Mo and 1.3 Å for Y", "hse06_gap_eV": 3.33, "r2scan_rvv10_gap_without_spin_orbit_coupling_eV": 2.3, "spin_orbit_coupling_included": true, "bare_ionisation_energy_eV": 6.96, "bare_electron_affinity_eV": 3.63}, "film": {"formula": "Pd3Te2", "space_group": "Cmcm", "lattice_lengths_A": [3.875, 12.691, 7.969], "face": "(010)", "cells_in_the_ending": 1, "outer_planes_before_relaxing": "Pd₂, Te₂ at 1.1 Å, Pd₂ at 2.2 Å", "on_the_relaxed_bare_face": "each element's outermost atom lies at a depth of 0.0 Å for Pd and 0.7 Å for Te", "note": "The lattice lengths are the unstrained crystal's, and the bare levels the strained film's.", "bare_work_function_eV": 4.69}, "fit": "4 cells of Pd₃Te₂(010) on 2 of Y₂MoO₆(100), with [201] along [001], in 117.2 Å² and 296 atoms; the film is strained by −0.6% and −4.5% in the plane and +3.3% along its normal", "values": {"electron_barrier_eV": 0.88, "hole_barrier_eV": 2.45, "work_of_separation_J_per_m2": 0.87, "shortest_distance_across_A": 2.25, "interface_dipole_eV": 0.18}, "standard_errors": {}, "definitions": {"electron_barrier_eV": "The substrate's conduction edge less the Fermi level.", "hole_barrier_eV": "The Fermi level less the substrate's valence edge.", "work_of_separation_J_per_m2": "The energy to part the interface into two relaxed slabs, with the film still strained.", "shortest_distance_across_A": "The shortest distance between an atom of the substrate and one of the film.", "interface_dipole_eV": "How far joining raises the film's levels against the substrate's, from where a common vacuum level puts them."}, "search": ["the learned potential PET-MAD, with D3's dispersion, relaxed 30 placings of 3 pairs of endings, and has a work of separation of 0.98 J/m² for this one", "Y₂MoO₆ ends, before relaxing and in one cell of its face, in O₄, Y₂Mo₂ at 1.1 Å, O₄ at 2.1 Å, O₄ at 2.5 Å", "Pd₃Te₂ ends, before relaxing and in one cell of its face, in Pd₂, Te₂ at 1.1 Å, Pd₂ at 2.2 Å"], "other_endings": ["in the same DFT with Pd₃Te₂ ending in Pd, Te₂ at 0.4 Å, Pd at 0.8 Å, Pd₂ at 2.5 Å, which ranks 0.18 J/m² behind: electron barrier 1.13 eV, hole barrier 2.20 eV, dipole +0.00 eV and work of separation 0.57 J/m², with a bare work function of 4.76 eV for Pd₃Te₂ and Pd–O nearest across (its joined cell's furthest atom, of Te, moved 1.06 Å; less sure, for a rearranged bare slab)", "in the same DFT with Pd₃Te₂ ending in Te, Pd₂ at 1.2 Å, Pd at 2.9 Å (the cut goes through a plane of Te₂, and leaves it partly filled, with Te), which ranks 0.45 J/m² behind: electron barrier 1.45 eV, hole barrier 1.89 eV, dipole −0.05 eV and work of separation 0.42 J/m², with a bare work function of 5.02 eV for Pd₃Te₂ and Te–O nearest across (its joined cell's furthest atom, of Pd, moved 0.83 Å)"], "bonding": "shortest distance across 2.25 Å (Pd–O, the film's atom first); contacts within 1.17 times their covalent radii and 0.7 Å of both atoms' shortest: Pd–O 5.1 per nm² at 2.25–2.39 Å, Pd–Y 3.4 per nm² at 3.19–3.66 Å, Te–Y 2.6 per nm² at 3.29–3.84 Å", "structure": {"cell_A": [[10.67, 0.0, 0.0], [0.0, 10.98, 0.0], [0.0, 0.0, 50.4]], "symbols": "O O O O Y Y Mo Mo O O O O O O O O Y Y Y Y O O O O O O O O Mo Mo Y Y O O O O O O O O Y Y Mo Mo O O O O O O O O Y Y Y Y O O O O O O O O Mo Mo Y Y O O O O O O O O Y Y Mo Mo O O O O O O O O Y Y Y Y O O O O O O O O Mo Mo Y Y O O O O O O O O Y Y Mo Mo O O O O O O O O Y Y Y Y O O O O O O O O Mo Mo Y Y O O O O O O O O Y Y Mo Mo O O O O O O O O Y Y Y Y O O O O O O O O Mo Mo Y Y O O O O O O O O Y Y Mo Mo O O O O O O O O Y Y Y Y O O O O O O O O Mo Mo Y Y O O O O Pd Te Te Pd Pd Pd Te Te Pd Pd Pd Te Te Pd Pd Pd Te Te Pd Pd Pd Te Te Pd Pd Pd Te Te Pd Pd Pd Te Te Pd Pd Pd Te Te Pd Pd Pd Te Te Pd Pd Pd Te Te Pd Pd Pd Te Te Pd Pd Pd Te Te Pd Pd Pd Te Te Pd Pd Pd Te Te Pd Pd Pd Te Te Pd Pd Pd Te Te Pd Pd", "substrate_atoms": 216, "positions_from_the_learned_potential_A": [[0.94, 5.98, 7.4], [3.6, 5.01, 7.4], [2.69, 8.1, 7.5], [0.02, 2.88, 7.5], [4.08, 9.48, 8.69], [1.41, 1.5, 8.69], [1.72, 6.98, 8.51], [4.39, 4.0, 8.51], [0.35, 7.93, 9.31], [3.02, 3.05, 9.31], [0.26, 10.81, 9.51], [2.93, 0.17, 9.52], [2.49, 5.89, 9.78], [5.16, 5.09, 9.78], [3.06, 8.44, 10.14], [0.4, 2.54, 10.14], [4.23, 1.21, 11.09], [1.56, 9.77, 11.09], [4.27, 6.88, 11.05], [1.6, 4.1, 11.05], [2.84, 2.59, 12.19], [0.17, 8.39, 12.19], [3.38, 5.15, 12.32], [0.71, 5.83, 12.32], [0.27, 0.19, 12.47], [2.94, 10.79, 12.47], [0.08, 3.07, 12.72], [2.74, 7.91, 12.72], [4.01, 3.94, 13.47], [1.34, 7.04, 13.47], [1.73, 1.27, 13.69], [4.4, 9.71, 13.69], [2.78, 3.24, 14.63], [0.12, 7.74, 14.63], [4.83, 4.93, 14.73], [2.16, 6.05, 14.73], [3.52, 0.56, 15.18], [0.85, 10.42, 15.18], [0.23, 2.25, 15.27], [2.89, 8.73, 15.27], [1.28, 4.22, 16.21], [3.95, 6.76, 16.21], [4.33, 1.55, 16.44], [1.67, 9.43, 16.44], [2.94, 2.42, 17.19], [0.27, 8.56, 17.19], [2.73, 5.29, 17.4], [0.07, 5.69, 17.4], [4.98, 0.34, 17.59], [2.31, 10.64, 17.59], [0.18, 2.9, 17.69], [2.85, 8.08, 17.69], [1.45, 6.67, 18.82], [4.12, 4.31, 18.82], [1.45, 1.48, 18.82], [4.12, 9.5, 18.82], [0.05, 8.08, 19.95], [2.72, 2.9, 19.95], [0.59, 10.64, 20.06], [3.26, 0.34, 20.06], [2.83, 5.69, 20.24], [0.16, 5.29, 20.24], [2.63, 8.56, 20.46], [5.3, 2.42, 20.46], [1.23, 9.43, 21.21], [3.9, 1.55, 21.21], [4.28, 6.76, 21.44], [1.61, 4.22, 21.44], [0.0, 8.73, 22.37], [2.67, 2.25, 22.37], [2.04, 10.42, 22.47], [4.71, 0.56, 22.47], [0.74, 6.05, 22.92], [3.4, 4.93, 22.92], [2.78, 7.74, 23.02], [0.11, 3.24, 23.02], [3.83, 9.71, 23.96], [1.17, 1.27, 23.96], [1.55, 7.04, 24.18], [4.22, 3.94, 24.18], [0.16, 7.9, 24.93], [2.82, 3.07, 24.92], [5.28, 10.78, 25.17], [2.61, 0.2, 25.19], [2.19, 5.84, 25.34], [4.86, 5.15, 25.34], [2.73, 8.39, 25.47], [0.07, 2.59, 25.46], [4.0, 1.2, 26.55], [1.32, 9.78, 26.58], [3.99, 6.93, 26.56], [1.33, 4.06, 26.57], [2.57, 2.6, 27.6], [5.23, 8.39, 27.61], [3.12, 5.15, 27.82], [0.44, 5.85, 27.89], [10.66, 0.15, 28.07], [2.66, 10.84, 28.11], [5.22, 2.97, 28.26], [2.53, 8.0, 28.33], [3.84, 3.94, 28.97], [1.15, 7.05, 29.07], [1.46, 1.41, 29.04], [4.14, 9.58, 29.03], [2.76, 3.04, 30.09], [5.22, 7.82, 30.09], [4.71, 4.89, 30.13], [2.01, 6.1, 30.28], [6.27, 5.98, 7.4], [8.94, 5.01, 7.4], [8.02, 8.1, 7.5], [5.35, 2.88, 7.5], [9.41, 9.48, 8.69], [6.74, 1.5, 8.69], [7.06, 6.98, 8.51], [9.72, 4.0, 8.51], [5.69, 7.93, 9.31], [8.35, 3.05, 9.31], [5.59, 10.81, 9.51], [8.26, 0.17, 9.52], [7.83, 5.89, 9.78], [10.49, 5.09, 9.78], [8.4, 8.44, 10.14], [5.73, 2.54, 10.14], [9.56, 1.21, 11.09], [6.9, 9.77, 11.09], [9.6, 6.88, 11.05], [6.93, 4.1, 11.05], [8.17, 2.59, 12.19], [5.5, 8.39, 12.19], [8.71, 5.15, 12.32], [6.04, 5.83, 12.32], [5.61, 0.19, 12.47], [8.28, 10.79, 12.47], [5.41, 3.07, 12.72], [8.08, 7.91, 12.72], [9.35, 3.94, 13.47], [6.68, 7.04, 13.47], [7.06, 1.27, 13.69], [9.73, 9.71, 13.69], [8.12, 3.24, 14.63], [5.45, 7.74, 14.63], [10.16, 4.93, 14.73], [7.49, 6.05, 14.73], [8.85, 0.56, 15.18], [6.19, 10.42, 15.18], [5.56, 2.25, 15.27], [8.23, 8.73, 15.27], [6.62, 4.22, 16.21], [9.28, 6.76, 16.21], [9.67, 1.55, 16.44], [7.0, 9.43, 16.44], [8.27, 2.42, 17.19], [5.6, 8.56, 17.19], [8.07, 5.29, 17.4], [5.4, 5.69, 17.4], [10.31, 0.34, 17.59], [7.64, 10.64, 17.59], [5.52, 2.9, 17.69], [8.18, 8.08, 17.69], [6.78, 6.67, 18.82], [9.45, 4.31, 18.82], [6.78, 1.48, 18.82], [9.45, 9.5, 18.82], [5.38, 8.08, 19.95], [8.05, 2.9, 19.95], [5.92, 10.64, 20.06], [8.59, 0.34, 20.06], [8.17, 5.69, 20.24], [5.5, 5.29, 20.24], [7.96, 8.56, 20.46], [10.63, 2.42, 20.46], [6.56, 9.43, 21.21], [9.23, 1.55, 21.21], [9.62, 6.76, 21.44], [6.95, 4.22, 21.44], [5.34, 8.73, 22.37], [8.0, 2.25, 22.37], [7.38, 10.42, 22.47], [10.05, 0.56, 22.47], [6.07, 6.05, 22.92], [8.74, 4.93, 22.92], [8.11, 7.74, 23.02], [5.45, 3.24, 23.02], [9.17, 9.71, 23.96], [6.5, 1.27, 23.96], [6.89, 7.04, 24.18], [9.56, 3.94, 24.18], [5.49, 7.91, 24.92], [8.15, 3.07, 24.91], [10.62, 10.77, 25.18], [7.95, 0.19, 25.17], [7.53, 5.84, 25.34], [10.19, 5.14, 25.35], [8.08, 8.38, 25.47], [5.4, 2.59, 25.46], [9.34, 1.19, 26.55], [6.67, 9.77, 26.54], [9.32, 6.92, 26.6], [6.68, 4.05, 26.56], [7.92, 2.6, 27.6], [10.54, 8.4, 27.64], [8.45, 5.13, 27.92], [5.81, 5.84, 27.82], [5.32, 0.12, 28.04], [8.0, 10.82, 28.04], [10.58, 3.0, 28.27], [7.84, 8.0, 28.31], [9.19, 3.9, 29.03], [6.45, 7.03, 29.01], [6.8, 1.37, 28.99], [9.46, 9.59, 29.07], [8.22, 2.82, 30.13], [0.08, 7.96, 30.17], [10.01, 4.8, 30.27], [7.3, 6.15, 30.28], [10.05, 6.33, 43.0], [2.07, 6.34, 42.82], [10.04, 9.07, 42.81], [2.05, 3.59, 42.16], [9.04, 7.33, 40.66], [0.4, 5.34, 40.66], [2.06, 3.59, 39.51], [8.72, 4.96, 39.37], [4.37, 3.98, 38.23], [2.4, 5.96, 38.23], [0.66, 7.68, 36.67], [0.62, 4.94, 36.28], [8.66, 7.58, 36.21], [0.65, 2.23, 35.69], [7.62, 6.04, 34.18], [9.66, 4.18, 34.29], [0.27, 2.22, 32.94], [10.12, 6.51, 33.02], [2.68, 2.11, 32.11], [0.93, 4.58, 31.97], [7.38, 3.59, 43.0], [10.07, 3.59, 42.82], [7.37, 6.32, 42.81], [10.05, 0.84, 42.16], [6.37, 4.58, 40.66], [8.4, 2.59, 40.66], [10.06, 0.85, 39.51], [6.05, 2.22, 39.37], [1.7, 1.23, 38.23], [10.41, 3.22, 38.23], [8.51, 4.73, 36.74], [8.65, 2.0, 36.01], [5.93, 5.0, 36.14], [8.71, 10.21, 35.52], [5.16, 3.12, 34.17], [6.98, 1.02, 33.96], [8.99, 9.96, 32.76], [7.53, 3.45, 32.92], [0.66, 10.9, 31.76], [8.77, 1.19, 31.57], [4.72, 0.84, 43.0], [7.4, 0.85, 42.82], [4.7, 3.58, 42.81], [7.38, 9.08, 42.16], [3.7, 1.84, 40.66], [5.73, 10.83, 40.66], [7.39, 9.08, 39.51], [3.38, 10.45, 39.37], [9.71, 9.47, 38.23], [7.74, 0.47, 38.23], [6.06, 2.28, 36.69], [6.06, 10.54, 36.12], [3.38, 2.04, 36.03], [5.97, 7.84, 35.66], [2.18, 0.43, 34.19], [4.61, 10.1, 33.86], [5.85, 7.77, 33.0], [5.07, 1.01, 31.89], [8.17, 7.69, 31.72], [6.67, 10.0, 31.65], [2.05, 9.08, 43.0], [4.74, 9.08, 42.82], [2.04, 0.83, 42.81], [4.72, 6.33, 42.16], [1.03, 10.07, 40.66], [3.06, 8.08, 40.66], [4.72, 6.34, 39.51], [0.72, 7.71, 39.37], [7.04, 6.72, 38.23], [5.07, 8.71, 38.23], [3.38, 10.34, 36.63], [3.33, 7.62, 36.19], [0.72, 10.45, 36.26], [3.23, 4.77, 35.7], [0.32, 8.87, 34.13], [1.99, 6.74, 34.03], [3.31, 4.67, 33.05], [2.49, 9.2, 32.51], [5.77, 5.18, 32.18], [3.7, 6.96, 31.72]], "relaxed_positions_A": [[0.94, 5.98, 7.4], [3.6, 5.01, 7.4], [2.69, 8.1, 7.5], [0.02, 2.88, 7.5], [4.08, 9.48, 8.69], [1.41, 1.5, 8.69], [1.72, 6.98, 8.51], [4.39, 4.0, 8.51], [0.35, 7.93, 9.31], [3.02, 3.05, 9.31], [0.26, 10.81, 9.51], [2.93, 0.17, 9.52], [2.49, 5.89, 9.78], [5.16, 5.09, 9.78], [3.06, 8.44, 10.14], [0.4, 2.54, 10.14], [4.23, 1.21, 11.09], [1.56, 9.77, 11.09], [4.27, 6.88, 11.05], [1.6, 4.1, 11.05], [2.84, 2.59, 12.19], [0.17, 8.39, 12.19], [3.38, 5.15, 12.32], [0.71, 5.83, 12.32], [0.27, 0.19, 12.47], [2.94, 10.79, 12.47], [0.08, 3.07, 12.72], [2.74, 7.91, 12.72], [4.01, 3.94, 13.47], [1.34, 7.04, 13.47], [1.73, 1.27, 13.69], [4.4, 9.71, 13.69], [2.78, 3.24, 14.63], [0.12, 7.74, 14.63], [4.83, 4.93, 14.73], [2.16, 6.05, 14.73], [3.52, 0.56, 15.18], [0.85, 10.42, 15.18], [0.23, 2.25, 15.27], [2.89, 8.73, 15.27], [1.28, 4.22, 16.21], [3.95, 6.76, 16.21], [4.33, 1.55, 16.44], [1.67, 9.43, 16.44], [2.94, 2.42, 17.19], [0.27, 8.56, 17.19], [2.73, 5.29, 17.4], [0.07, 5.69, 17.4], [4.98, 0.34, 17.59], [2.31, 10.64, 17.59], [0.18, 2.9, 17.69], [2.85, 8.08, 17.69], [1.45, 6.67, 18.82], [4.12, 4.31, 18.82], [1.45, 1.48, 18.82], [4.12, 9.5, 18.82], [0.05, 8.08, 19.95], [2.72, 2.9, 19.95], [0.59, 10.64, 20.06], [3.26, 0.34, 20.06], [2.83, 5.69, 20.24], [0.16, 5.29, 20.24], [2.63, 8.56, 20.46], [5.3, 2.42, 20.46], [1.23, 9.43, 21.21], [3.9, 1.55, 21.21], [4.28, 6.76, 21.44], [1.61, 4.22, 21.44], [0.0, 8.73, 22.37], [2.67, 2.25, 22.37], [2.04, 10.42, 22.47], [4.71, 0.56, 22.47], [0.74, 6.05, 22.92], [3.4, 4.93, 22.92], [2.78, 7.74, 23.02], [0.11, 3.24, 23.02], [3.83, 9.71, 23.96], [1.17, 1.27, 23.96], [1.55, 7.04, 24.18], [4.22, 3.94, 24.18], [0.16, 7.9, 24.92], [2.82, 3.07, 24.91], [5.29, 10.78, 25.16], [2.62, 0.2, 25.17], [2.2, 5.83, 25.32], [4.86, 5.15, 25.32], [2.73, 8.39, 25.45], [0.06, 2.59, 25.44], [4.01, 1.2, 26.55], [1.34, 9.78, 26.58], [3.99, 6.93, 26.57], [1.32, 4.06, 26.57], [2.58, 2.59, 27.59], [5.23, 8.41, 27.59], [3.12, 5.14, 27.8], [0.45, 5.86, 27.85], [10.69, 0.14, 28.06], [2.69, 10.85, 28.08], [5.21, 2.96, 28.23], [2.53, 8.02, 28.3], [3.83, 3.93, 28.96], [1.17, 7.04, 29.04], [1.48, 1.4, 29.04], [4.16, 9.59, 29.04], [2.74, 3.05, 30.08], [5.25, 7.86, 30.07], [4.72, 4.87, 30.11], [2.05, 6.08, 30.21], [6.27, 5.98, 7.4], [8.94, 5.01, 7.4], [8.02, 8.1, 7.5], [5.35, 2.88, 7.5], [9.41, 9.48, 8.69], [6.74, 1.5, 8.69], [7.06, 6.98, 8.51], [9.72, 4.0, 8.51], [5.69, 7.93, 9.31], [8.35, 3.05, 9.31], [5.59, 10.81, 9.51], [8.26, 0.17, 9.52], [7.83, 5.89, 9.78], [10.49, 5.09, 9.78], [8.4, 8.44, 10.14], [5.73, 2.54, 10.14], [9.56, 1.21, 11.09], [6.9, 9.77, 11.09], [9.6, 6.88, 11.05], [6.93, 4.1, 11.05], [8.17, 2.59, 12.19], [5.5, 8.39, 12.19], [8.71, 5.15, 12.32], [6.04, 5.83, 12.32], [5.61, 0.19, 12.47], [8.28, 10.79, 12.47], [5.41, 3.07, 12.72], [8.08, 7.91, 12.72], [9.35, 3.94, 13.47], [6.68, 7.04, 13.47], [7.06, 1.27, 13.69], [9.73, 9.71, 13.69], [8.12, 3.24, 14.63], [5.45, 7.74, 14.63], [10.16, 4.93, 14.73], [7.49, 6.05, 14.73], [8.85, 0.56, 15.18], [6.19, 10.42, 15.18], [5.56, 2.25, 15.27], [8.23, 8.73, 15.27], [6.62, 4.22, 16.21], [9.28, 6.76, 16.21], [9.67, 1.55, 16.44], [7.0, 9.43, 16.44], [8.27, 2.42, 17.19], [5.6, 8.56, 17.19], [8.07, 5.29, 17.4], [5.4, 5.69, 17.4], [10.31, 0.34, 17.59], [7.64, 10.64, 17.59], [5.52, 2.9, 17.69], [8.18, 8.08, 17.69], [6.78, 6.67, 18.82], [9.45, 4.31, 18.82], [6.78, 1.48, 18.82], [9.45, 9.5, 18.82], [5.38, 8.08, 19.95], [8.05, 2.9, 19.95], [5.92, 10.64, 20.06], [8.59, 0.34, 20.06], [8.17, 5.69, 20.24], [5.5, 5.29, 20.24], [7.96, 8.56, 20.46], [10.63, 2.42, 20.46], [6.56, 9.43, 21.21], [9.23, 1.55, 21.21], [9.62, 6.76, 21.44], [6.95, 4.22, 21.44], [5.34, 8.73, 22.37], [8.0, 2.25, 22.37], [7.38, 10.42, 22.47], [10.05, 0.56, 22.47], [6.07, 6.05, 22.92], [8.74, 4.93, 22.92], [8.11, 7.74, 23.02], [5.45, 3.24, 23.02], [9.17, 9.71, 23.96], [6.5, 1.27, 23.96], [6.89, 7.04, 24.18], [9.56, 3.94, 24.18], [5.49, 7.91, 24.91], [8.15, 3.07, 24.9], [10.63, 10.77, 25.17], [7.96, 0.2, 25.16], [7.53, 5.83, 25.33], [10.19, 5.15, 25.34], [8.07, 8.38, 25.45], [5.4, 2.59, 25.44], [9.35, 1.19, 26.56], [6.68, 9.77, 26.55], [9.32, 6.92, 26.61], [6.67, 4.05, 26.57], [7.92, 2.6, 27.58], [10.55, 8.41, 27.61], [8.45, 5.12, 27.89], [5.81, 5.86, 27.79], [5.36, 0.12, 28.02], [8.03, 10.83, 28.04], [10.58, 2.98, 28.24], [7.84, 8.02, 28.29], [9.2, 3.9, 29.01], [6.45, 7.04, 29.0], [6.81, 1.39, 28.99], [9.49, 9.59, 29.07], [8.24, 2.82, 30.11], [0.1, 7.94, 30.13], [10.05, 4.8, 30.22], [7.31, 6.14, 30.24], [9.98, 6.3, 43.01], [2.0, 6.3, 42.83], [9.97, 9.04, 42.83], [1.98, 3.55, 42.18], [8.97, 7.29, 40.67], [0.33, 5.31, 40.68], [1.98, 3.56, 39.52], [8.65, 4.93, 39.39], [4.3, 3.94, 38.24], [2.33, 5.93, 38.24], [0.58, 7.64, 36.68], [0.6, 4.91, 36.27], [8.59, 7.62, 36.22], [0.52, 2.15, 35.64], [7.58, 6.03, 34.19], [9.65, 4.21, 34.28], [0.23, 2.27, 32.92], [10.08, 6.54, 33.02], [2.71, 2.14, 32.24], [0.91, 4.62, 31.93], [7.31, 3.55, 43.01], [10.0, 3.56, 42.83], [7.3, 6.29, 42.83], [9.98, 0.81, 42.18], [6.3, 4.55, 40.67], [8.33, 2.56, 40.68], [9.99, 0.82, 39.52], [5.98, 2.18, 39.39], [1.63, 1.2, 38.24], [10.34, 3.18, 38.24], [8.53, 4.82, 36.76], [8.54, 2.02, 36.09], [5.91, 4.88, 36.16], [8.69, 10.25, 35.45], [5.05, 3.07, 34.13], [6.94, 1.04, 33.98], [8.96, 9.93, 32.7], [7.45, 3.51, 32.96], [0.59, 10.95, 31.74], [8.69, 1.21, 31.61], [4.65, 0.81, 43.01], [7.33, 0.81, 42.83], [4.63, 3.55, 42.83], [7.31, 9.04, 42.18], [3.63, 1.8, 40.67], [5.66, 10.8, 40.68], [7.32, 9.05, 39.52], [3.31, 10.42, 39.39], [9.64, 9.43, 38.24], [7.67, 0.44, 38.24], [5.92, 2.13, 36.7], [6.03, 10.45, 36.07], [3.27, 2.07, 36.02], [5.91, 7.7, 35.71], [2.12, 0.38, 34.21], [4.57, 10.15, 33.82], [5.75, 7.76, 33.08], [5.11, 1.12, 31.79], [8.06, 7.66, 31.78], [6.58, 10.01, 31.75], [1.98, 9.04, 43.01], [4.66, 9.05, 42.83], [1.97, 0.8, 42.83], [4.65, 6.3, 42.18], [0.96, 10.04, 40.67], [2.99, 8.05, 40.68], [4.65, 6.31, 39.52], [0.64, 7.67, 39.39], [6.97, 6.69, 38.24], [5.0, 8.67, 38.24], [3.36, 10.4, 36.66], [3.26, 7.66, 36.22], [0.66, 10.43, 36.31], [3.24, 4.84, 35.73], [0.29, 8.93, 34.11], [1.87, 6.73, 34.09], [3.25, 4.71, 33.07], [2.45, 9.29, 32.45], [5.7, 5.23, 32.13], [3.61, 7.02, 31.75]], "largest_force_eV_per_A": 0.074}, "run_times": ["structure search with the learned potential PET-MAD and D3 (296 atoms): 1,058 s on 16 vCPUs (AMD EPYC).", "r²SCAN+rVV10 potentials and edges of a bulk crystal in our DFT code (36 atoms): 29 s on 16 vCPUs (Intel Xeon).", "HSE06 band edges of a bulk crystal in our DFT code (36 atoms): 14 s on 60 vCPUs (AMD EPYC).", "r²SCAN+rVV10 relaxation of a slab in our DFT code, 10 runs (80 to 296 atoms): 136 to 5,179 s each on 16 vCPUs (Intel Xeon).", "r²SCAN+rVV10 single point of a slab in our DFT code, 3 runs (296 atoms): 582 to 1,290 s each on 60 vCPUs (Intel Xeon).", "r²SCAN+rVV10 single point of a slab in our DFT code, 4 runs (80 to 216 atoms): 108 to 279 s each on 16 vCPUs (Intel Xeon)."]}